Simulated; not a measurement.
{"subject": "Diffusion of Ir's own atoms along the Σ11 (113)[1-10] symmetric tilt boundary of Ir (fcc)", "series": ["Solutes and the host's own atoms diffusing along the Σ11 (113)[1-10] symmetric tilt boundary of Ir (fcc), in which the moving element changes", "Diffusion of the host's own atoms along grain boundaries of Ir (fcc), in which the boundary changes", "Diffusion of the host's own atoms along the Σ11 (113)[1-10] symmetric tilt boundary of metals, in which the host changes"], "method": "Plane-wave PAW r²SCAN, at a cutoff of 570 eV, with no spin–orbit coupling, zero-point energy, tunnelling or entropy. The periodic cell has 154 sites and one defect, 9.0 Å from its images. Its size is fixed, as are the atoms at its second boundary, 12.9 Å away. The perfect crystal's cell has 108 sites, and meshes that are about as dense. A learned potential proposed the defect's forms and the hops between them, some of several atoms at once, within about 4.5 Å of the boundary. An optimiser of ours then relaxed on r²SCAN's forces the forms that might be lowest, and the forms and saddles of the lowest routes, aiming at 0.03 eV/Å, on 4 k-points and with a Gaussian smearing of 0.25 eV. Those runs had no spin. Each relaxed hop was traced from end to end, in steps that move no atom by more than about 1 Å, so a short one may have no points but its ends and its top. No frequencies were calculated. Each energy is a single point on 28 k-points, with a search for lower electronic states, extrapolated from a smearing of 0.15 eV. There the program solves a few k-points and interpolates to the rest, and the search's trials take a coarser mesh. The other methods are such single points on r²SCAN's deciding structures, on 28 k-points, scaled to their own volume of Ir: PBEsol (330 eV, lengths × 0.9959) and RPBE (330 eV, lengths × 1.011). Lengths, charges and moments are r²SCAN's. A route is a chain of hops that carries the defect on without end, at least partly along the named direction, and its migration barrier is its highest point over that defect's lowest form. An activation energy adds the cost of forming that defect, with the host's atoms taken from or given to the perfect crystal.", "known_errors": "In random cases without a gap, a second search, twice as hard and on another potential, changed the easiest direction's value by 0.03 eV on average (2% of the mean value), and by over 0.1 eV in 4 of 32, and the other direction's by 0.02 eV on average (1% of the mean value), and by over 0.1 eV in 3 of 32. In tests, mostly of metals' grain boundaries, a new search in a cell of about twice the area changed the easiest direction's value by 0.15 eV on average (8% of the mean value), and by over 0.1 eV in 7 of 12, and the other direction's by 0.13 eV on average (6% of the mean value), and by over 0.1 eV in 3 of 11. One ordered boundary or interface at 0 K isn't a real one, which is more disordered and has many routes.", "lab_check": "This sort missed its lab check, of activation energies in metals. Differences between guests in one metal were off by 0.41 eV, or 148% of their measured size. Differences between metals' self-diffusion were off by 0.50 eV, or 54% of their measured size. Most guests' measurements are of the triple product, which includes segregation, and were compared with the route's top over the guest in the perfect crystal. The median of three of our higher-energy boundaries stood for a polycrystal. Each was taken in its easiest direction, though a real polycrystal needs the harder ones too.", "clean_boundary": {"method": "r²SCAN", "crystal": "fcc", "sigma": 11, "disorientation_deg": 50.48, "energy_J_m2": 0.605, "excess_volume_A": 0.13, "work_of_separation_J_m2": 5.66, "roomiest_hole_radius_A": 2.08, "roomiest_hole_radius_in_the_bulk_A": 1.92, "repeat_in_coincidence_cells": 1, "found_by": "A search of 2,755 trials on interatomic potentials, ranked by the learned PET-MAD, varied the grains' slide, the boundary's number of atoms and its repeat, at the crystal's composition. r²SCAN relaxed the lowest candidates, and this is the lowest of those that ended soundly, or the simplest that ties with it."}, "in_the_perfect_crystal": [{"defect": "the Ir vacancy", "searched": {"PET-MAD": {"starts": 5, "forms": 1, "paths": 1}, "r²SCAN": {"forms": 1, "paths": 1}}, "forms": [{"form": "A", "emptiest_Ir_site_before_it_was_emptied": {"neighbours_A": {"Ir": [2.72, 2.72, 2.72, 2.72, 2.72, 2.72, 2.72, 2.72, 2.72, 2.72, 2.72, 2.72]}, "next_atom_beyond_those_A": 3.84, "Voronoi_volume_A3": 14.2}, "nearest_atom_to_that_site_now_A": 2.68, "over_the_lowest_form_eV": {"r²SCAN": 0.0}}], "formation_energy_eV": {"r²SCAN": 1.67, "PBEsol": 1.91, "RPBE": 1.58}, "main_hops": [{"hop": 1, "between_forms": ["A", "A"], "atoms_that_move_A": [["Ir", 2.64]], "Ir_at_the_top": {"neighbours_A": {"Ir": [2.49, 2.49, 2.49, 2.49, 2.9, 2.9, 2.9, 2.91]}, "next_atom_beyond_those_A": 3.6, "Voronoi_volume_A3": 17.7, "Bader_charge_e": 0.09}, "top_over_its_two_ends_eV": {"r²SCAN": [2.66, 2.66]}, "top_over_the_lowest_form_eV": {"r²SCAN": 2.66}}], "lowest_route_in_any_direction": {"hops_in_a_repeat": 1, "repeat_A": 2.72, "highest_hop": 1, "migration_barrier_eV": {"r²SCAN": 2.66, "PBEsol": 2.8, "RPBE": 2.49}}}, {"defect": "the Ir interstitial", "searched": {"PET-MAD": {"starts": 36, "forms": 2, "paths": 62}, "r²SCAN": {"forms": 2, "paths": 1}}, "forms": [{"form": "A", "Ir_atom_farthest_off_a_site": {"neighbours_A": {"Ir": [2.2, 2.39, 2.39, 2.4, 2.4, 2.76, 2.89, 2.91, 2.91, 2.93]}, "next_atom_beyond_those_A": 3.8, "Voronoi_volume_A3": 12.7, "from_the_nearest_Ir_site_A": 1.1, "Bader_charge_e": -0.03}, "host_atoms_well_off_their_sites": 2, "over_the_lowest_form_eV": {"r²SCAN": 0.0}}, {"form": "B", "Ir_atom_farthest_off_a_site": {"neighbours_A": {"Ir": [2.22, 2.22, 2.22, 2.22]}, "next_atom_beyond_those_A": 3.19, "Voronoi_volume_A3": 13.6, "from_the_nearest_Ir_site_A": 1.66, "Bader_charge_e": 0.2}, "host_atoms_well_off_their_sites": 1, "over_the_lowest_form_eV": {"r²SCAN": 1.78}}], "formation_energy_eV": {"r²SCAN": 9.38, "PBEsol": 9.79, "RPBE": 8.62}, "main_hops": [{"hop": 1, "between_forms": ["A", "A"], "atoms_that_move_A": [["Ir", 1.17], ["Ir", 0.82], ["Ir", 0.81]], "Ir_at_the_top": {"neighbours_A": {"Ir": [2.23, 2.32, 2.36, 2.36, 2.41, 2.56]}, "next_atom_beyond_those_A": 2.98, "Voronoi_volume_A3": 12.6, "Bader_charge_e": 0.02}, "top_over_its_two_ends_eV": {"r²SCAN": [0.09, 0.09]}, "top_over_the_lowest_form_eV": {"r²SCAN": 0.09}}], "lowest_route_in_any_direction": {"hops_in_a_repeat": 2, "repeat_A": 3.84, "highest_hop": 1, "migration_barrier_eV": {"r²SCAN": 0.09, "PBEsol": 0.12, "RPBE": 0.1}}}], "at_the_boundary": [{"defect": "the Ir vacancy", "searched": {"PET-MAD": {"starts": 20, "forms": 6, "paths": 26}, "r²SCAN": {"forms": 6, "paths": 3}}, "forms": [{"form": "A", "emptiest_Ir_site_before_it_was_emptied": {"height_A": 1.29, "neighbours_A": {"Ir": [2.58, 2.67, 2.67, 2.67, 2.67, 2.68, 2.72, 2.72, 2.76, 2.76, 2.8]}, "next_atom_beyond_those_A": 3.75, "Voronoi_volume_A3": 14.6}, "nearest_atom_to_that_site_now_A": 2.5, "over_the_lowest_form_eV": {"r²SCAN": 0.0}}, {"form": "B", "emptiest_Ir_site_before_it_was_emptied": {"height_A": 3.56, "neighbours_A": {"Ir": [2.67, 2.67, 2.7, 2.71, 2.71, 2.72, 2.72, 2.72, 2.72, 2.74, 2.74, 2.74]}, "next_atom_beyond_those_A": 3.83, "Voronoi_volume_A3": 14.1}, "nearest_atom_to_that_site_now_A": 2.59, "over_the_lowest_form_eV": {"r²SCAN": 0.04}}, {"form": "C", "emptiest_Ir_site_before_it_was_emptied": {"height_A": 4.7, "neighbours_A": {"Ir": [2.7, 2.72, 2.72, 2.72, 2.72, 2.72, 2.72, 2.72, 2.72, 2.73, 2.75, 2.75]}, "next_atom_beyond_those_A": 3.78, "Voronoi_volume_A3": 14.3}, "nearest_atom_to_that_site_now_A": 2.66, "over_the_lowest_form_eV": {"r²SCAN": 0.1}}, {"form": "D", "emptiest_Ir_site_before_it_was_emptied": {"height_A": 0.0, "neighbours_A": {"Ir": [2.72, 2.72, 2.74, 2.74, 2.74, 2.74, 2.76, 2.76, 2.76, 2.76, 2.8, 2.8]}, "next_atom_beyond_those_A": 3.9, "Voronoi_volume_A3": 15.0}, "nearest_atom_to_that_site_now_A": 2.7, "over_the_lowest_form_eV": {"r²SCAN": 0.23}}, {"form": "E", "emptiest_Ir_site_before_it_was_emptied": {"height_A": 2.34, "neighbours_A": {"Ir": [2.67, 2.67, 2.68, 2.72, 2.72, 2.74, 2.74, 2.74, 2.74, 2.74, 2.75, 2.75]}, "next_atom_beyond_those_A": 3.82, "Voronoi_volume_A3": 14.3}, "nearest_atom_to_that_site_now_A": 2.6, "over_the_lowest_form_eV": {"r²SCAN": 0.26}}, {"form": "F", "emptiest_Ir_site_before_it_was_emptied": {"height_A": 1.29, "neighbours_A": {"Ir": [2.58, 2.67, 2.67, 2.67, 2.67, 2.68, 2.72, 2.72, 2.76, 2.76, 2.8]}, "next_atom_beyond_those_A": 3.75, "Voronoi_volume_A3": 14.6}, "nearest_atom_to_that_site_now_A": 1.42, "host_atoms_well_off_their_sites": 1, "over_the_lowest_form_eV": {"r²SCAN": 1.02}}], "formation_energy_eV": {"r²SCAN": 1.45, "PBEsol": 1.67, "RPBE": 1.36}, "main_hops": [{"hop": 1, "between_forms": ["A", "F"], "atoms_that_move_A": [["Ir", 1.4]], "Ir_at_the_top": {"height_A": 1.05, "neighbours_A": {"Ir": [2.48, 2.54, 2.57, 2.59, 2.69, 2.74, 2.9, 3.06]}, "next_atom_beyond_those_A": 3.28, "Voronoi_volume_A3": 17.3, "Bader_charge_e": 0.06}, "top_over_its_two_ends_eV": {"r²SCAN": [1.13, 0.11]}, "top_over_the_lowest_form_eV": {"r²SCAN": 1.13}}, {"hop": 2, "between_forms": ["A", "D"], "atoms_that_move_A": [["Ir", 2.76]], "Ir_at_the_top": {"height_A": 0.71, "neighbours_A": {"Ir": [2.38, 2.48, 2.49]}, "next_atom_beyond_those_A": 2.83, "Voronoi_volume_A3": 18.6, "Bader_charge_e": 0.11}, "top_over_its_two_ends_eV": {"r²SCAN": [2.29, 2.06]}, "top_over_the_lowest_form_eV": {"r²SCAN": 2.29}}, {"hop": 3, "between_forms": ["A", "D"], "atoms_that_move_A": [["Ir", 2.71]], "Ir_at_the_top": {"height_A": 0.77, "neighbours_A": {"Ir": [2.42, 2.43, 2.46, 2.62, 2.78, 2.86, 2.87]}, "next_atom_beyond_those_A": 3.38, "Voronoi_volume_A3": 18.1, "Bader_charge_e": 0.07}, "top_over_its_two_ends_eV": {"r²SCAN": [2.36, 2.13]}, "top_over_the_lowest_form_eV": {"r²SCAN": 2.36}}], "lowest_route_along_[1-10]": {"hops_in_a_repeat": 2, "repeat_A": {"[1-10]": 2.72, "[33-2]": 0.0}, "highest_hop": 1, "migration_barrier_eV": {"r²SCAN": 1.13, "PBEsol": 1.15, "RPBE": 1.04}}, "lowest_route_along_[33-2]": {"hops_in_a_repeat": 2, "repeat_A": {"[1-10]": 1.36, "[33-2]": 4.51}, "highest_hop": 3, "migration_barrier_eV": {"r²SCAN": 2.36, "PBEsol": 2.49, "RPBE": 2.18}}}, {"defect": "the Ir interstitial", "searched": {"PET-MAD": {"starts": 66, "forms": 8, "paths": 73}, "r²SCAN": {"forms": 4, "paths": 3, "further_tops_looked_at": 7}}, "forms": [{"form": "A", "Ir_atom_farthest_off_a_site": {"height_A": 0.01, "neighbours_A": {"Ir": [2.31, 2.39, 2.39, 2.4, 2.48, 2.48, 2.61, 2.62]}, "next_atom_beyond_those_A": 3.23, "Voronoi_volume_A3": 12.3, "from_the_nearest_Ir_site_A": 1.78, "Bader_charge_e": -0.05}, "host_atoms_well_off_their_sites": 1, "over_the_lowest_form_eV": {"r²SCAN": 0.0}}, {"form": "B", "Ir_atom_farthest_off_a_site": {"height_A": 0.0, "neighbours_A": {"Ir": [2.3, 2.38, 2.56, 2.56, 2.58, 2.58, 2.62, 2.62]}, "next_atom_beyond_those_A": 3.11, "Voronoi_volume_A3": 13.7, "from_the_nearest_Ir_site_A": 1.46, "Bader_charge_e": -0.01}, "host_atoms_well_off_their_sites": 2, "over_the_lowest_form_eV": {"r²SCAN": 1.12}}, {"form": "C", "Ir_atom_farthest_off_a_site": {"height_A": 1.1, "neighbours_A": {"Ir": [2.21, 2.35, 2.35, 2.48, 2.48, 2.69, 2.81, 2.94, 2.94]}, "next_atom_beyond_those_A": 3.43, "Voronoi_volume_A3": 13.2, "from_the_nearest_Ir_site_A": 1.13, "Bader_charge_e": -0.01}, "host_atoms_well_off_their_sites": 2, "over_the_lowest_form_eV": {"r²SCAN": 2.74}}], "formation_energy_eV": {"r²SCAN": 6.05, "PBEsol": 6.27, "RPBE": 5.52}, "main_hops": [{"hop": 1, "between_forms": ["A", "A"], "atoms_that_move_A": [["Ir", 2.25], ["Ir", 2.03], ["Ir", 1.73]], "Ir_at_the_top": {"height_A": 0.0, "neighbours_A": {"Ir": [2.35, 2.35, 2.43, 2.43, 2.58, 2.58]}, "next_atom_beyond_those_A": 3.25, "Voronoi_volume_A3": 14.7, "Bader_charge_e": 0.06}, "top_over_its_two_ends_eV": {"r²SCAN": [0.86, 0.86]}, "top_over_the_lowest_form_eV": {"r²SCAN": 0.86}}, {"hop": 2, "between_forms": ["A", "A"], "atoms_that_move_A": [["Ir", 2.24], ["Ir", 2.07], ["Ir", 1.92]], "Ir_at_the_top": {"height_A": 0.93, "neighbours_A": {"Ir": [2.33, 2.34, 2.41, 2.44, 2.66, 2.71, 2.73, 2.74]}, "next_atom_beyond_those_A": 3.04, "Voronoi_volume_A3": 13.7, "Bader_charge_e": 0.02}, "top_over_its_two_ends_eV": {"r²SCAN": [1.25, 1.25]}, "top_over_the_lowest_form_eV": {"r²SCAN": 1.25}}], "lowest_route_along_[1-10]": {"hops_in_a_repeat": 1, "repeat_A": {"[1-10]": 5.44, "[33-2]": 0.0}, "highest_hop": 1, "migration_barrier_eV": {"r²SCAN": 0.86, "PBEsol": 0.93, "RPBE": 0.79}}, "lowest_route_along_[33-2]": {"hops_in_a_repeat": 1, "repeat_A": {"[1-10]": 4.08, "[33-2]": 4.51}, "highest_hop": 2, "migration_barrier_eV": {"r²SCAN": 1.25, "PBEsol": 1.33, "RPBE": 1.16}}}], "result": {"in the perfect crystal": {"carried_in_r²SCAN_by": "the Ir vacancy", "activation_energy_eV": {"r²SCAN": 4.33, "PBEsol": 4.71, "RPBE": 4.07}}, "along [1-10]": {"carried_in_r²SCAN_by": "the Ir vacancy", "activation_energy_eV": {"r²SCAN": 2.58, "PBEsol": 2.83, "RPBE": 2.4}}, "along [33-2]": {"carried_in_r²SCAN_by": "the Ir vacancy", "activation_energy_eV": {"r²SCAN": 3.81, "PBEsol": 4.16, "RPBE": 3.54}}, "easiest_direction_less_the_perfect_crystal_eV": {"r²SCAN": -1.75, "PBEsol": -1.88, "RPBE": -1.66}, "agreement": "The methods agree on the sign. In r²SCAN, PBEsol and RPBE the activation energy is lower along the boundary. They span 0.22 eV, or 12% of the largest.", "log10_rates": {"about": "The common logarithm of (kT/h) exp(−E/kT), per second, with that activation energy as E. The prefactor is assumed, and entropies and correlation are left out, so it may be off by a few powers of ten.", "at_100_C": {"easiest direction": {"r²SCAN": -22.0, "PBEsol": -25.3, "RPBE": -19.5, "spread": 5.8}, "perfect crystal": {"r²SCAN": -45.6, "PBEsol": -50.7, "RPBE": -42.1, "spread": 8.6}}, "at_400_C": {"easiest direction": {"r²SCAN": -6.2, "PBEsol": -8.0, "RPBE": -4.8, "spread": 3.2}, "perfect crystal": {"r²SCAN": -19.3, "PBEsol": -22.1, "RPBE": -17.3, "spread": 4.8}}}}, "structures": {"of": "the Ir vacancy, at the boundary, relaxed in r²SCAN", "cell_A": [[9.5158, -4.5086, 0.0], [0.0, 9.0173, 0.0], [0.0, 0.0, 25.7641]], "boundary_at_z_A": 12.88, "symbols": "Ir Ir Ir Ir Ir Ir Ir Ir Ir Ir Ir Ir Ir Ir Ir Ir Ir Ir Ir Ir Ir Ir Ir Ir Ir Ir Ir Ir Ir Ir Ir Ir Ir Ir Ir Ir Ir Ir Ir Ir Ir Ir Ir Ir Ir Ir Ir Ir Ir Ir Ir Ir Ir Ir Ir Ir Ir Ir Ir Ir Ir Ir Ir Ir Ir Ir Ir Ir Ir Ir Ir Ir Ir Ir Ir Ir Ir Ir Ir Ir Ir Ir Ir Ir Ir Ir Ir Ir Ir Ir Ir Ir Ir Ir Ir Ir Ir Ir Ir Ir Ir Ir Ir Ir Ir Ir Ir Ir Ir Ir Ir Ir Ir Ir Ir Ir Ir Ir Ir Ir Ir Ir Ir Ir Ir Ir Ir Ir Ir Ir Ir Ir Ir Ir Ir Ir Ir Ir Ir Ir Ir Ir Ir Ir Ir Ir Ir Ir Ir Ir Ir Ir Ir", "lowest_form_A": [[0.68, 2.23, 0.0], [2.04, 0.2, 1.29], [2.04, 0.2, 24.47], [2.04, 6.74, 0.0], [3.4, 4.71, 1.29], [3.4, 4.71, 24.47], [3.4, 2.23, 0.0], [4.76, 0.2, 1.29], [4.76, 0.2, 24.47], [4.76, 6.74, 0.0], [6.12, 4.71, 1.29], [6.12, 4.71, 24.47], [6.12, 2.23, 0.0], [7.48, 0.2, 1.29], [7.48, 0.2, 24.47], [7.48, 6.74, 0.0], [8.84, 4.71, 1.29], [8.84, 4.71, 24.47], [8.84, 2.23, 0.0], [10.2, 0.2, 1.29], [10.2, 0.2, 24.47], [2.04, 2.67, 2.35], [0.68, 0.62, 3.56], [3.4, 3.07, 4.7], [2.04, 1.03, 5.87], [2.04, 3.49, 7.03], [0.69, 1.44, 8.19], [3.37, 3.9, 9.36], [2.04, 1.88, 10.56], [3.39, 2.31, 12.86], [2.04, 4.32, 14.09], [2.04, 1.85, 15.18], [3.39, 3.89, 16.41], [0.68, 1.44, 17.57], [2.04, 3.48, 18.73], [2.04, 1.02, 19.89], [3.4, 3.07, 21.06], [0.68, 0.62, 22.2], [2.04, 2.67, 23.42], [3.4, 7.18, 2.35], [2.04, 5.13, 3.56], [4.76, 7.58, 4.7], [3.4, 5.53, 5.88], [3.4, 7.99, 7.02], [2.04, 5.95, 8.23], [4.75, 8.4, 9.33], [3.38, 6.32, 10.56], [3.4, 8.82, 11.6], [4.75, 6.77, 12.86], [3.4, 8.81, 14.17], [3.39, 6.35, 15.2], [4.76, 8.4, 16.43], [2.04, 5.94, 17.56], [3.4, 7.99, 18.74], [3.4, 5.53, 19.89], [4.76, 7.58, 21.06], [2.04, 5.13, 22.2], [3.4, 7.18, 23.42], [4.76, 2.67, 2.35], [3.4, 0.62, 3.56], [6.11, 3.07, 4.72], [4.76, 1.02, 5.87], [4.75, 3.48, 7.03], [3.39, 1.44, 8.19], [6.11, 3.89, 9.33], [4.73, 1.86, 10.55], [4.73, 4.31, 11.58], [6.12, 2.27, 12.88], [4.75, 4.3, 14.15], [4.76, 1.84, 15.21], [6.12, 3.89, 16.42], [3.39, 1.43, 17.56], [4.75, 3.48, 18.72], [4.76, 1.02, 19.89], [6.12, 3.07, 21.06], [3.4, 0.62, 22.2], [4.76, 2.67, 23.42], [6.12, 7.18, 2.35], [4.76, 5.13, 3.56], [7.48, 7.58, 4.72], [6.12, 5.53, 5.87], [6.12, 7.99, 7.03], [4.76, 5.94, 8.2], [7.49, 8.4, 9.33], [6.12, 6.35, 10.54], [6.12, 8.82, 11.59], [7.48, 6.78, 12.88], [6.12, 8.81, 14.16], [6.12, 6.34, 15.21], [7.48, 8.4, 16.42], [4.76, 5.94, 17.56], [6.12, 7.99, 18.74], [6.12, 5.53, 19.89], [7.48, 7.58, 21.06], [4.76, 5.13, 22.2], [6.12, 7.18, 23.42], [7.48, 2.67, 2.35], [6.12, 0.62, 3.56], [8.84, 3.07, 4.7], [7.48, 1.02, 5.87], [7.47, 3.48, 7.02], [6.11, 1.43, 8.2], [8.85, 3.89, 9.33], [7.48, 1.84, 10.54], [7.48, 4.31, 11.59], [8.85, 2.26, 12.86], [7.48, 4.3, 14.17], [7.48, 1.84, 15.21], [8.84, 3.89, 16.43], [6.12, 1.44, 17.57], [7.48, 3.48, 18.74], [7.48, 1.02, 19.89], [8.84, 3.07, 21.06], [6.12, 0.62, 22.2], [7.48, 2.67, 23.42], [8.84, 7.18, 2.35], [7.48, 5.13, 3.56], [10.2, 7.58, 4.7], [8.84, 5.53, 5.87], [8.84, 7.99, 7.03], [7.49, 5.94, 8.2], [10.22, 8.4, 9.36], [8.86, 6.37, 10.55], [8.86, 8.82, 11.58], [10.21, 6.81, 12.86], [8.85, 8.81, 14.15], [8.84, 6.35, 15.21], [10.21, 8.4, 16.41], [7.48, 5.94, 17.57], [8.85, 7.99, 18.72], [8.84, 5.53, 19.89], [10.2, 7.58, 21.06], [7.48, 5.13, 22.2], [8.84, 7.18, 23.42], [10.2, 2.67, 2.35], [8.83, 0.62, 3.56], [11.55, 3.07, 4.7], [10.2, 1.02, 5.88], [10.19, 3.48, 7.02], [8.84, 1.44, 8.2], [11.56, 3.9, 9.35], [10.21, 1.82, 10.56], [10.19, 4.31, 11.6], [11.56, 2.27, 12.88], [10.2, 4.3, 14.17], [10.2, 1.84, 15.2], [11.56, 3.89, 16.43], [8.84, 1.44, 17.57], [10.2, 3.48, 18.74], [10.2, 1.02, 19.89], [11.56, 3.07, 21.06], [8.84, 0.62, 22.2], [10.2, 2.67, 23.42]], "top_of_the_easiest_route_A": [[0.68, 2.23, 0.0], [2.04, 0.2, 1.29], [2.04, 0.2, 24.47], [2.04, 6.74, 0.0], [3.4, 4.71, 1.29], [3.4, 4.71, 24.47], [3.4, 2.23, 0.0], [4.76, 0.2, 1.29], [4.76, 0.2, 24.47], [4.76, 6.74, 0.0], [6.12, 4.71, 1.29], [6.12, 4.71, 24.47], [6.12, 2.23, 0.0], [7.48, 0.2, 1.29], [7.48, 0.2, 24.47], [7.48, 6.74, 0.0], [8.84, 4.71, 1.29], [8.84, 4.71, 24.47], [8.84, 2.23, 0.0], [10.2, 0.2, 1.29], [10.2, 0.2, 24.47], [2.04, 2.67, 2.35], [0.68, 0.63, 3.56], [3.4, 3.09, 4.7], [2.05, 1.05, 5.87], [2.05, 3.51, 7.03], [0.69, 1.49, 8.19], [3.4, 3.92, 9.35], [2.04, 1.91, 10.56], [3.41, 2.27, 12.86], [1.98, 4.26, 14.0], [2.04, 1.8, 15.21], [3.37, 3.86, 16.4], [0.67, 1.4, 17.57], [2.02, 3.46, 18.72], [2.03, 1.01, 19.89], [3.39, 3.06, 21.06], [0.68, 0.61, 22.2], [2.04, 2.66, 23.42], [3.41, 7.18, 2.35], [2.04, 5.14, 3.56], [4.77, 7.6, 4.71], [3.41, 5.55, 5.87], [3.41, 8.02, 7.02], [2.07, 5.99, 8.21], [4.77, 8.42, 9.33], [3.41, 6.36, 10.54], [3.4, 8.85, 11.59], [4.74, 6.75, 12.86], [3.38, 8.76, 14.16], [3.38, 6.3, 15.2], [4.74, 8.37, 16.43], [2.03, 5.91, 17.56], [3.38, 7.96, 18.74], [3.39, 5.51, 19.89], [4.75, 7.56, 21.06], [2.03, 5.12, 22.2], [3.4, 7.17, 23.42], [4.76, 2.68, 2.35], [3.4, 0.63, 3.56], [6.12, 3.09, 4.71], [4.76, 1.04, 5.87], [4.77, 3.51, 7.02], [3.41, 1.48, 8.19], [6.14, 3.91, 9.34], [4.75, 1.88, 10.54], [4.75, 4.32, 11.58], [6.13, 2.25, 12.86], [4.73, 4.26, 14.14], [4.74, 1.81, 15.21], [6.1, 3.86, 16.42], [3.39, 1.4, 17.56], [4.74, 3.46, 18.73], [4.75, 1.0, 19.89], [6.11, 3.06, 21.06], [3.39, 0.61, 22.2], [4.76, 2.66, 23.42], [6.12, 7.18, 2.35], [4.77, 5.14, 3.56], [7.49, 7.6, 4.71], [6.13, 5.55, 5.87], [6.13, 8.02, 7.03], [4.79, 5.96, 8.2], [7.5, 8.43, 9.35], [6.15, 6.38, 10.55], [6.13, 8.83, 11.59], [7.45, 6.77, 12.89], [6.11, 8.77, 14.16], [6.1, 6.31, 15.22], [7.45, 8.36, 16.45], [4.74, 5.91, 17.56], [6.1, 7.96, 18.75], [6.11, 5.51, 19.89], [7.48, 7.56, 21.06], [4.75, 5.12, 22.2], [6.12, 7.17, 23.42], [7.48, 2.68, 2.35], [6.12, 0.63, 3.56], [8.84, 3.09, 4.7], [7.49, 1.04, 5.87], [7.49, 3.51, 7.02], [6.12, 1.45, 8.2], [8.86, 3.94, 9.34], [7.49, 1.84, 10.54], [7.5, 4.33, 11.6], [8.85, 2.22, 12.85], [7.46, 4.26, 14.16], [7.46, 1.8, 15.22], [8.82, 3.85, 16.43], [6.1, 1.41, 17.56], [7.46, 3.45, 18.74], [7.47, 1.0, 19.89], [8.83, 3.05, 21.06], [6.11, 0.61, 22.2], [7.47, 2.66, 23.42], [8.84, 7.18, 2.35], [7.48, 5.14, 3.56], [10.2, 7.59, 4.69], [8.85, 5.56, 5.87], [8.85, 8.02, 7.03], [7.5, 5.97, 8.21], [10.22, 8.44, 9.32], [8.88, 6.48, 10.61], [9.83, 8.94, 11.84], [10.23, 6.66, 12.94], [8.8, 8.76, 14.15], [8.82, 6.3, 15.22], [10.18, 8.36, 16.41], [7.46, 5.91, 17.57], [8.83, 7.97, 18.72], [8.83, 5.51, 19.89], [10.19, 7.56, 21.06], [7.47, 5.12, 22.2], [8.84, 7.17, 23.42], [10.2, 2.67, 2.34], [8.84, 0.63, 3.56], [11.56, 3.08, 4.7], [10.21, 1.04, 5.87], [10.2, 3.51, 7.02], [8.84, 1.47, 8.2], [11.58, 3.95, 9.32], [10.23, 1.94, 10.45], [10.22, 4.35, 11.59], [11.54, 2.24, 12.86], [10.17, 4.24, 14.17], [10.19, 1.79, 15.21], [11.54, 3.85, 16.43], [8.82, 1.41, 17.56], [10.18, 3.46, 18.74], [10.19, 1.0, 19.89], [11.55, 3.06, 21.06], [8.83, 0.61, 22.2], [10.19, 2.66, 23.42]]}, "run_times": ["search for forms and paths on the learned potential PET-MAD, 2 runs (153 to 155 atoms): 439 to 1,530 s each on 16 vCPUs (AMD EPYC, Intel Xeon).", "r²SCAN relaxations of forms, paths and saddles in the DFT code, 19 runs (153 to 155 atoms): 200 to 4,074 s each on 16 vCPUs (AMD EPYC, Intel Xeon, Intel Xeon 6975P-C).", "search for forms and paths on the learned potential PET-MAD, 12 runs (107 to 155 atoms): 2 to 921 s each on 8 vCPUs (AMD EPYC, Intel Xeon).", "r²SCAN single point, with a search for lower electronic states, in the DFT code, 15 runs (107 to 154 atoms): 40 to 71 s each on one H200.", "PBEsol stresses of the perfect crystal, for its lattice, in the DFT code (1 atoms): 5 s on 16 vCPUs (AMD EPYC).", "PBEsol single point, with a search for lower electronic states, in the DFT code, 5 runs (153 to 154 atoms): 23 to 26 s each on one H200.", "RPBE stresses of the perfect crystal, for its lattice, in the DFT code (1 atoms): 5 s on 16 vCPUs (AMD EPYC).", "RPBE single point, with a search for lower electronic states, in the DFT code, 5 runs (153 to 154 atoms): 23 to 34 s each on one H200.", "r²SCAN single point, with a search for lower electronic states, in the DFT code, 5 runs (155 atoms): 1,427 to 4,491 s each on 16 vCPUs (AMD EPYC 9755, Intel Xeon).", "PBEsol single point, with a search for lower electronic states, in the DFT code, 3 runs (155 atoms): 25 to 26 s each on one H100.", "RPBE single point, with a search for lower electronic states, in the DFT code, 3 runs (155 atoms): 26 to 27 s each on one H100.", "r²SCAN relaxations of forms, paths and saddles in the DFT code, 5 runs (107 to 109 atoms): 592 to 1,720 s each on 8 vCPUs (AMD EPYC).", "PBEsol single point, with a search for lower electronic states, in the DFT code, 5 runs (107 to 109 atoms): 218 to 242 s each on 8 vCPUs (AMD EPYC, Intel Xeon).", "RPBE single point, with a search for lower electronic states, in the DFT code, 5 runs (107 to 109 atoms): 185 to 425 s each on 8 vCPUs (AMD EPYC).", "r²SCAN single point, with a search for lower electronic states, in the DFT code (109 atoms): 43 s on one H100."]}